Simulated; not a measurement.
{"property": "how strain changes a point defect's energies", "host": "zinc-blende GaAs", "formula": "GaAs", "defect": "Cu on a site of Ga paired with an interstitial H", "symbol": "Cu_Ga–H_i", "method": "Plane-wave PAW DFT, in a supercell of 256 sites with one k-point away from Γ, Gaussian smearing of 0.01 eV and no symmetry, at 0 K and without vibrations, dispersion or spin–orbit coupling. Each charge starts from its own lowest site, structure and spin, which a search of many sites, rebonded shapes and random moves had found in r²SCAN and HSE06, without strain and with an older build. HSE06 relaxed the atoms to 0.005 eV/Å without strain, and to 0.01 at each strain of the series. DD-r²SCAN and r²SCAN each moved the atoms again, without strain. Each method has its own lattice and elastic constants, and its cutoff's middle is 510 eV in HSE06, 570 eV in DD-r²SCAN and 570 eV in r²SCAN. DD-r²SCAN is a dielectric-dependent global hybrid on r²SCAN, whose 8.6% of exact exchange is the inverse of r²SCAN's optical permittivity. G₀W₀ gives only the slope of the host's gap, on r²SCAN's orbitals and lattice and among 6×6×6 k-points, and warned that its gap or screening isn't converged. Each relaxed cell was searched for lower electronic states, with an open shell's net spin held. A strained one starts from the unstrained structure and magnetic order, so another form may come lower under strain. Dipoles come from the stress less the perfect supercell's, averaged over the defect's own symmetry. Charged formation energies have Kumagai and Oba's correction, with r²SCAN's static permittivity and its slope in the strain. Their dipoles take the band edge's own slope, in place of the program's estimated offset.", "known_error": "Against measurements, and as a share of their mean size, HSE06 missed the volumes of 12 dopants in Si, Ge, GaAs and diamond by 20% on average, the pressure shifts of 16 levels in Si, Ge, GaAs and InP by 19%, and the traceless dipoles of 6 defects in Si and diamond by 26%, with every clear sign right. Most of those levels' shifts are largely the band's own. No other host was checked, and so no oxide or nitride.", "definitions": "Strain and stress are positive in tension. The conventional cell's a lies along x and its b in the plane of x and y, and tensors are listed as xx, yy, zz, yz, xz and xy. The elastic dipole is minus the formation energy's slope in the strain, with the atoms' chemical potentials fixed. The relaxation volume is that energy's slope in the pressure, where 1 Å³ is 6.24 meV/GPa. It's the crystal's change of volume at a fixed number of sites. An atom's listed neighbours are only its nearest, and may leave out bonds that are over about a tenth longer. A charged defect's values depend on where its electrons go, and have the Fermi level tied to the valence band's top unless they name the conduction band. Where a strain splits either edge, dipoles and slopes take its mean, while the series takes the highest valence state and the lowest conduction one. Under biaxial strain the crystal is a film on the named plane with a free face, and under uniaxial stress a bar along the named direction with free sides, both by linear elasticity. Slopes are for the printed orientation under each equivalent plane or direction. The series takes at each sign the one that lowers the energy most, as if the defect could turn. Each charge is oriented and turned by itself, so the difference of two charges' printed slopes needn't be a level's.", "notes": [], "host_crystal": {"space_group": "F-43m", "a_b_c_Å": {"HSE06": [5.683, 5.683, 5.683], "DD-r²SCAN": [5.658, 5.658, 5.658], "r²SCAN": [5.668, 5.668, 5.668]}, "volume_per_atom_Å3": {"HSE06": 22.95, "DD-r²SCAN": 22.64, "r²SCAN": 22.76}, "bulk_modulus_GPa": {"HSE06": 72, "DD-r²SCAN": 75, "r²SCAN": 72}, "elastic_constants_in_HSE06_GPa": {"C11": 117, "C12": 50, "C44": 60}, "band_gap_eV": {"HSE06": 1.29, "DD-r²SCAN": 1.4, "r²SCAN": 0.96}, "gap_under_pressure_meV_per_GPa": {"HSE06": 118.0, "DD-r²SCAN": 113.3, "r²SCAN": 110.7, "G₀W₀": 123.9}, "dipole_to_add_per_unit_charge_for_the_conduction_band_in_HSE06_eV": [8.5, 8.5, 8.5, 0.0, 0.0, 0.0]}, "states": [{"charge": 0, "net_spin_μB": 1, "structure_in_HSE06": {"point_group_within_0.04_Å": "m", "in_words": "One Cu has 1 H at 1.82 Å and 3 As at 2.32 to 2.39 Å, and lies 0.56 Å from a site of Ga, which in the perfect crystal has 4 neighbours at a mean 2.46 Å. One H lies between the sites, with 1 As at 1.52 Å and 1 Cu at 1.82 Å. The host's other largest moves are As by 0.32 Å. The largest moments, in μB, are 0.20 on Cu and 0.18 on As.", "nearest_atoms_Å": ["Cu 0.50 -0.50 -0.57", "H -0.50 0.50 0.57", "As -1.39 1.38 1.44", "As 1.71 1.20 -1.57", "As -1.20 -1.72 -1.57", "As 1.64 -1.64 1.20"]}, "Bader_charges_and_volumes_in_HSE06": "Cu +0.23 e and 16.5 Å³; H -0.24 e and 6.8 Å³; the perfect host's As -0.81 e and 29.4 Å³; the perfect host's Ga +0.81 e and 16.5 Å³", "elastic_dipole_eV": {"HSE06": [3.6, 3.6, 1.1, 2.5, -2.5, 1.1], "DD-r²SCAN": [3.4, 3.4, 0.9, 2.4, -2.4, 1.1], "r²SCAN": [3.1, 3.1, 0.7, 2.3, -2.3, 1.0]}, "relaxation_volume_Å3": {"HSE06": 6.2, "DD-r²SCAN": 5.5, "r²SCAN": 5.1}, "slopes_of_the_formation_energy": {"meV_per_%_of_biaxial_strain": {"(0 0 1)": {"HSE06": -63, "DD-r²SCAN": -60, "r²SCAN": -56}, "(0 1 0), (1 0 0)": {"HSE06": -17, "DD-r²SCAN": -14, "r²SCAN": -12}}, "meV_per_%_of_strain_under_uniaxial_stress": {"[1 1 0]": {"HSE06": -42, "DD-r²SCAN": -40, "r²SCAN": -38}, "[1 -1 0]": {"HSE06": -20, "DD-r²SCAN": -19, "r²SCAN": -17}, "[1 0 -1], [0 1 1]": {"HSE06": -33, "DD-r²SCAN": -32, "r²SCAN": -30}, "[0 1 -1], [1 0 1]": {"HSE06": 17, "DD-r²SCAN": 18, "r²SCAN": 18}}}}, {"charge": -1, "net_spin_μB": 0, "structure_in_HSE06": {"point_group_within_0.04_Å": "3m", "in_words": "One Cu has 1 H at 1.78 Å and 3 As at 2.33 Å, and lies 0.53 Å from a site of Ga, which in the perfect crystal has 4 neighbours at a mean 2.46 Å. One H lies between the sites, with 1 As at 1.53 Å and 1 Cu at 1.78 Å. The host's other largest moves are As by 0.31 Å.", "nearest_atoms_Å": ["Cu -0.51 0.51 -0.51", "H 0.51 -0.51 0.51", "As 1.40 -1.39 1.40", "As 1.21 1.62 -1.62", "As -1.62 -1.21 -1.62", "As -1.62 1.62 1.21"]}, "Bader_charges_and_volumes_in_HSE06": "Cu +0.19 e and 16.4 Å³; H -0.21 e and 6.5 Å³", "elastic_dipole_eV": {"HSE06": [2.7, 2.7, 2.7, 0.0, 0.0, 0.0], "DD-r²SCAN": [2.3, 2.3, 2.3, 0.0, 0.0, 0.0], "r²SCAN": [2.1, 2.1, 2.1, 0.0, 0.0, 0.0]}, "relaxation_volume_Å3": {"HSE06": 5.9, "DD-r²SCAN": 5.0, "r²SCAN": 4.7}, "relaxation_volume_with_the_Fermi_level_at_the_conduction_band_Å3": {"HSE06": -13.0, "DD-r²SCAN": -13.2, "r²SCAN": -13.0}, "slopes_of_the_formation_energy": {"meV_per_%_of_biaxial_strain": {"(0 0 1), (0 1 0), (1 0 0)": {"HSE06": -31, "DD-r²SCAN": -27, "r²SCAN": -24}}, "meV_per_%_of_strain_under_uniaxial_stress": {"[1 1 0], [1 -1 0], [1 0 -1], [0 1 1], [0 1 -1], [1 0 1]": {"HSE06": -15, "DD-r²SCAN": -13, "r²SCAN": -12}}}}], "levels": [{"transition": "(0/-1)", "above_the_valence_band_eV": {"HSE06": 0.17, "DD-r²SCAN": 0.23, "r²SCAN": 0.11}, "growth_of_its_distance_from_the_valence_band_meV_per_GPa": {"HSE06": -2, "DD-r²SCAN": -3, "r²SCAN": -3}, "growth_of_its_distance_from_the_conduction_band_meV_per_GPa": {"HSE06": 120, "DD-r²SCAN": 116, "r²SCAN": 113}}], "agreement_of_the_methods": "Each of the defect's volumes and slopes has 3 methods. Of the 12 that aren't close to zero, they agree on every sign, and their range is a median 12% of the largest size.", "series_in_HSE06": {"hydrostatic_pressure": {"volume_change_%": [-1.5, 0.0, 1.5], "pressure_GPa": [1.12, 0.0, -1.04], "band_gap_eV": [1.413, 1.285, 1.158], "charge_0": {"change_in_formation_energy_meV": [42, 0, -42], "mean_distance_from_Cu_to_its_1_nearest_H_Å": [1.803, 1.818, 1.834], "mean_distance_from_H_to_its_1_nearest_As_Å": [1.519, 1.521, 1.524]}, "charge_-1": {"change_in_formation_energy_meV": [39, 0, -40], "mean_distance_from_Cu_to_its_1_nearest_H_Å": [1.763, 1.778, 1.793], "mean_distance_from_H_to_its_1_nearest_As_Å": [1.524, 1.527, 1.529]}, "(0/-1)_above_the_valence_band_eV": [0.164, 0.167, 0.169]}, "biaxial_strain_on_(0 0 1)_unless_another_is_named": {"strain_%": [-2.0, -1.0, 0.0, 1.0, 2.0], "stress_GPa": [-2.67, -1.29, 0.0, 1.2, 2.32], "volume_change_per_unit_strain": 1.15, "band_gap_eV": [1.393, 1.343, 1.285, 1.115, 0.947], "rise_of_the_valence_top_beyond_its_mean_slope_meV": [83, 39, 0, 72, 139], "what_spin–orbit_coupling_would_add_to_that_rise_meV": [1, 0, 0, -30, -49], "charge_0": {"plane": ["(0 1 0)", "(0 1 0)", null, "(0 0 1)", "(0 0 1)"], "change_in_formation_energy_meV": [-22, 0, 0, -67, -140], "mean_distance_from_Cu_to_its_1_nearest_H_Å": [1.787, 1.799, 1.818, 1.828, 1.843], "mean_distance_from_H_to_its_1_nearest_As_Å": [1.521, 1.52, 1.521, 1.524, 1.526]}, "charge_-1": {"change_in_formation_energy_meV": [-39, -13, 0, -105, -213], "mean_distance_from_Cu_to_its_1_nearest_H_Å": [1.757, 1.766, 1.778, 1.793, 1.807], "mean_distance_from_H_to_its_1_nearest_As_Å": [1.527, 1.526, 1.527, 1.529, 1.532]}, "(0/-1)_above_the_valence_band_eV": [0.149, 0.154, 0.167, 0.129, 0.094]}, "uniaxial_stress_along_[1 1 0]_unless_another_is_named": {"strain_%": [-1.0, 0.0, 1.0], "stress_GPa": [-1.25, 0.0, 1.19], "volume_change_per_unit_strain": 0.56, "band_gap_eV": [1.271, 1.285, 1.201], "rise_of_the_valence_top_beyond_its_mean_slope_meV": [60, 0, 34], "what_spin–orbit_coupling_would_add_to_that_rise_meV": [-25, 0, -7], "charge_0": {"direction": ["[0 1 -1]", null, "[1 1 0]"], "change_in_formation_energy_meV": [-34, 0, -41], "mean_distance_from_Cu_to_its_1_nearest_H_Å": [1.815, 1.818, 1.819], "mean_distance_from_H_to_its_1_nearest_As_Å": [1.522, 1.521, 1.521]}, "charge_-1": {"direction": ["[1 1 0]", null, "[1 -1 0]"], "change_in_formation_energy_meV": [-45, 0, -53], "mean_distance_from_Cu_to_its_1_nearest_H_Å": [1.777, 1.778, 1.791], "mean_distance_from_H_to_its_1_nearest_As_Å": [1.527, 1.527, 1.529]}, "(0/-1)_above_the_valence_band_eV": [0.156, 0.167, 0.155]}}, "run_times": ["HSE06 relaxation and search for lower states of the perfect supercell, in the DFT code (256 atoms): 126 s on one H200.", "HSE06 relaxation and search for lower states, in the DFT code, 2 runs (257 atoms): 148 to 232 s each on one H200.", "HSE06 relaxations and searches for lower states under strain of the perfect supercell, in the DFT code, 2 runs (256 atoms): 252 to 480 s each on one H100.", "HSE06 relaxations and searches for lower states under strain of the perfect supercell, in the DFT code, 4 runs (256 atoms): 242 to 459 s each on one H200.", "HSE06 relaxations and searches for lower states under strain, in the DFT code, 2 runs (257 atoms): 1,126 to 1,263 s each on one H200.", "DD-r²SCAN relaxation and search for lower states of the perfect supercell, in the DFT code (256 atoms): 180 s on one H100.", "DD-r²SCAN relaxation and search for lower states, in the DFT code (257 atoms): 259 s on one H200.", "DD-r²SCAN relaxation and search for lower states, in the DFT code (257 atoms): 208 s on one H100.", "r²SCAN relaxation and search for lower states of the perfect supercell, in the DFT code (256 atoms): 332 s on 32 vCPUs (AMD EPYC).", "r²SCAN relaxation and search for lower states, in the DFT code, 2 runs (257 atoms): 1,006 to 1,279 s each on 32 vCPUs (AMD EPYC)."]}